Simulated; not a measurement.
{"title": "Ordered monolayers of R–PO(OH)₂ (R = 1H,1H,2H,2H-perfluorohexyl) on bare rutile TiO₂(110)", "method": "Plane-wave PAW DFT in VASP 6.6.1, at 0 K with no vibrations. rev-vdW-DF2 relaxed the structures, and r²SCAN+rVV10, optB88-vdW and BEEF-vdW are single points on those. The three vdW-DFs use VASP's recommended PAW datasets at 500 eV, and r²SCAN+rVV10 harder ones at 600 eV. The single points have real-space projectors, a dipole correction and on a metal a finer mesh of k-points than the relaxations. Smearing is Gaussian, of 0.15 eV on a metal and otherwise 0.03, and energies are extrapolated to none. At each density, rigid molecules with extended chains were packed from random starts, the learned potential PET-MAD-S with D3 relaxed and varied the best of those, and DFT relaxed the lowest few. The free molecule is the lowest of up to four conformers, with its chain extended. A second search on the potential began from the lowest arrangements of the heads and their protons that it had found with ethyl tails.", "known_errors": "This kind of calculation missed our marks against measured monolayers, each of which was compared at its measured density, or else at the one with the lowest energy per molecule. For 33 layers the change of work function was off by 0.5 to 0.6 eV (69 to 87%, by the functional), mostly too negative, which is about as poor as guessing one value. Only 8 of those were measured from a clean face, and there rev-vdW-DF2 was off by 0.4 eV (56%). The tilts of 22 were off by 23° (109%), mostly too large. The thicknesses of 13 were off by 18%, and the densities of 18 by 19%, both mostly too small. The energies are unchecked. A second, harder search of 55 random layers found a packing over 0.1 eV lower for 3 of them, by up to 0.3 eV (16%). It moved their changes of work function, which depend strongly on the packing, by about 0.14 eV (12%) on average, and by up to 1.6 eV. Finer k-points moved 16 layers' energies by at most 0.02 eV (0.3% on average). The layer is a perfect crystal with at most three molecules in its cell, on a flat face. So small a cell can space the heads unevenly, which overstates a layer's crowding. A real layer has disordered chains, domains and pinholes, and may rebuild the face, as thiolates do on Cu, Ag and Au by binding adatoms. The search started from the stated form of the head, with acidic protons free to move, so another form may be lower. No barrier to forming the layer, or to its falling apart, was calculated. The energies leave out the entropy that a gas loses on binding, and any solvent, so they don't by themselves say which density forms. ", "face": {"name": "bare rutile TiO₂(110)", "made": "The slab was cut from the bulk crystal, with 3 trilayers, of which the lowest is held. Its back has split water, which stands in for the crystal below. It keeps the lattice constants of r²SCAN+rVV10, and was relaxed again in each layer's own cell.", "caveat": "Binding on this face swings with the number of layers. On the bare slab, split water is bound about 0.1 eV (8%) more strongly than the mean for six and seven layers, and NH₃ within 2% of it. The slab's highest filled level lies in its lower half, about 0.3 eV inside the upper half's gap."}, "molecule": {"formula": "C₆H₆F₉O₃P", "smiles": "OP(=O)(O)CCC(F)(F)C(F)(F)C(F)(F)C(F)(F)F", "R": "1H,1H,2H,2H-perfluorohexyl"}, "equation": "R–PO(OH)₂ → RPO₃H* + H*", "notation": "* marks what is on the face, and a negative energy is downhill from the clean face and the gas. The H* is on one of the face's anions. A tilt is from the face's normal, and the thickness runs from the clean face's highest atom to each molecule's highest, both other than H, and is averaged over the cell's molecules. The change of work function is that of the vacuum level over the face, against that under the slab. It leaves out band bending.", "layers": [{"molecules_per_nm²": 3.49, "area_per_molecule_Å²": 28.7, "molecules_in_the_cell": 2, "k_points": "2×3", "energy_of_the_equation_per_molecule_eV": {"rev-vdW-DF2": -2.63, "r²SCAN+rVV10": -2.95, "optB88-vdW": -3.01, "BEEF-vdW": -2.09}, "energy_per_area_in_rev-vdW-DF2_eV_per_nm²": -9.2, "change_of_work_function_eV": {"rev-vdW-DF2": 0.1, "r²SCAN+rVV10": 0.09, "optB88-vdW": 0.11, "BEEF-vdW": 0.18}, "tilt_of_each_tail_degrees": [14, 22], "thickness_Å": 10.2, "gauche_bonds_within_the_cell's_tails": 0, "each_molecule's_bonds_to_the_face_Å": ["O–Ti 1.99", "O–Ti 2.05, O–Ti 2.18"], "packings_relaxed_with_the_potential": 480, "DFT's_other_packings_above_it_eV_per_molecule": [0.03, 0.05, 0.16], "notes_on_the_results": {"doubts": ["Protons moved as it relaxed. In each cell the molecules have given 1 to the face, where by the equation they give 2. The values are of the relaxed structure."]}}, {"molecules_per_nm²": 2.61, "area_per_molecule_Å²": 38.3, "molecules_in_the_cell": 1, "k_points": "3×3", "energy_of_the_equation_per_molecule_eV": {"rev-vdW-DF2": -2.96, "r²SCAN+rVV10": -3.36, "optB88-vdW": -3.38, "BEEF-vdW": -2.31}, "energy_per_area_in_rev-vdW-DF2_eV_per_nm²": -7.7, "change_of_work_function_eV": {"rev-vdW-DF2": 0.21, "r²SCAN+rVV10": 0.23, "optB88-vdW": 0.23, "BEEF-vdW": 0.29}, "tilt_of_each_tail_degrees": [57], "thickness_Å": 7.1, "gauche_bonds_within_the_cell's_tails": 0, "each_molecule's_bonds_to_the_face_Å": ["O–Ti 1.98, O–Ti 2.11"], "packings_relaxed_with_the_potential": 240, "DFT's_other_packings_above_it_eV_per_molecule": [0.04, 0.1]}, {"molecules_per_nm²": 2.09, "area_per_molecule_Å²": 47.8, "molecules_in_the_cell": 2, "k_points": "2×2", "energy_of_the_equation_per_molecule_eV": {"rev-vdW-DF2": -3.07, "r²SCAN+rVV10": -3.46, "optB88-vdW": -3.45, "BEEF-vdW": -2.41}, "energy_per_area_in_rev-vdW-DF2_eV_per_nm²": -6.4, "change_of_work_function_eV": {"rev-vdW-DF2": 0.0, "r²SCAN+rVV10": 0.01, "optB88-vdW": 0.01, "BEEF-vdW": 0.07}, "tilt_of_each_tail_degrees": [69, 62], "thickness_Å": 6.5, "gauche_bonds_within_the_cell's_tails": 0, "each_molecule's_bonds_to_the_face_Å": ["O–Ti 1.99, O–Ti 2.02", "O–Ti 1.97, O–Ti 2.09"], "packings_relaxed_with_the_potential": 478, "DFT's_other_packings_above_it_eV_per_molecule": [0.11, 0.16]}], "between_the_densities": {"molecules_per_nm²_with_the_lowest_energy_per_molecule": {"rev-vdW-DF2": 2.09, "r²SCAN+rVV10": 2.09, "optB88-vdW": 2.09, "BEEF-vdW": 2.09}, "one_density_is_within_0.05_eV_of_the_lowest_in_every_method": true, "energy_of_each_added_molecule_eV": {"from 2.09 to 2.61 per nm²": {"rev-vdW-DF2": -2.5, "r²SCAN+rVV10": -2.9, "optB88-vdW": -3.1, "BEEF-vdW": -1.9}, "from 2.61 to 3.49 per nm²": {"rev-vdW-DF2": -1.7, "r²SCAN+rVV10": -1.7, "optB88-vdW": -1.9, "BEEF-vdW": -1.4}}, "note": "An added molecule's energy is a small difference between two layers, which magnifies their errors several times."}, "structure_of_one_layer": {"molecules_per_nm²": 3.49, "cell_Å": [[7.142, 5.23, 0.0], [-3.83, 5.23, 0.0], [0.0, 0.0, 42.0]], "atoms_Å": ["O 3.42 10.30 1.39 held", "H -3.14 5.73 1.00 held", "O -1.92 2.62 2.00 held", "H 4.75 8.48 1.43 held", "Ti 0.00 0.00 3.27 held", "Ti -0.72 3.49 3.27 held", "O 0.44 1.90 3.27 held", "O -1.89 5.08 3.27 held", "O -1.92 2.62 4.54 held", "O -3.81 5.23 5.31", "Ti -1.90 2.62 6.60", "Ti -2.61 6.10 6.56", "O -1.46 4.51 6.55", "O 0.04 2.46 6.56", "O -3.80 5.21 7.88", "O -1.89 2.65 8.54", "Ti -3.83 5.21 9.78", "Ti -0.72 3.49 10.05", "O 0.45 1.86 9.93", "O -1.90 5.07 9.90", "O -1.92 2.58 11.09", "O -1.35 6.81 1.39 held", "H -0.76 7.48 1.00 held", "O 0.47 4.36 2.00 held", "H -0.01 5.00 1.43 held", "Ti 2.38 1.74 3.27 held", "Ti 1.66 5.23 3.27 held", "O 2.82 3.64 3.27 held", "O 0.49 6.82 3.27 held", "O 0.47 4.36 4.54 held", "O -1.44 6.96 5.32", "Ti 0.47 4.35 6.59", "Ti -0.25 7.84 6.54", "O 0.91 6.25 6.55", "O 2.41 4.20 6.55", "O -1.44 6.96 7.88", "O 0.46 4.36 8.55", "Ti -1.45 6.95 9.82", "Ti 1.58 5.22 9.81", "O 2.81 3.65 9.83", "O 0.53 6.85 9.87", "O 0.52 4.38 11.13", "O 1.03 8.56 1.39 held", "H 1.62 9.22 1.00 held", "O 2.85 6.10 2.00 held", "H 2.37 6.74 1.43 held", "Ti 4.76 3.49 3.27 held", "Ti 4.04 6.97 3.27 held", "O 5.20 5.38 3.27 held", "O 2.87 8.56 3.27 held", "O 2.85 6.10 4.54 held", "O 0.95 8.71 5.30", "Ti 2.86 6.10 6.64", "Ti 2.14 9.59 6.52", "O 3.30 8.00 6.55", "O 4.81 5.95 6.56", "O 0.94 8.72 7.84", "O 2.84 6.11 8.54", "Ti 0.88 8.75 9.74", "Ti 4.12 7.05 9.81", "O 5.22 5.41 9.74", "O 2.84 8.54 9.88", "O 2.91 6.07 11.22", "O 2.49 1.73 11.81", "P 2.05 2.22 13.17", "O 0.66 1.60 13.55", "O 1.89 3.79 13.27", "C 3.26 1.71 14.38", "C 2.91 2.03 15.83", "C 3.94 1.45 16.78", "F 4.07 0.09 16.57", "F 5.19 2.00 16.53", "C 3.59 1.67 18.29", "F 3.14 2.95 18.44", "F 2.57 0.81 18.60", "C 4.76 1.45 19.29", "F 5.40 0.27 18.99", "F 5.65 2.48 19.16", "C 4.35 1.40 20.80", "F 5.47 1.34 21.55", "F 3.65 2.51 21.13", "F 3.59 0.31 21.07", "H 1.29 4.13 12.50", "H 3.34 0.61 14.23", "H 4.23 2.13 14.09", "H 2.85 3.12 16.01", "H 1.93 1.60 16.11", "O 2.70 8.01 13.15", "P 2.06 9.36 12.65", "O 0.84 9.05 11.77", "O 3.09 10.28 11.94", "C 1.40 10.21 14.10", "C 2.23 10.24 15.38", "C 1.49 11.05 16.44", "F 1.10 12.28 15.93", "F 0.33 10.40 16.83", "C 2.36 11.33 17.70", "F 2.95 10.15 18.08", "F 3.35 12.21 17.31", "C 1.63 11.93 18.94", "F 0.88 13.00 18.54", "F 0.81 10.98 19.48", "C 2.58 12.43 20.08", "F 1.82 12.84 21.12", "F 3.39 11.43 20.50", "F 3.35 13.46 19.66", "H 3.63 11.37 12.86", "H 1.20 11.24 13.75", "H 0.41 9.75 14.28", "H 2.40 9.23 15.78", "H 3.20 10.72 15.21", "H 3.41 5.33 11.64", "H 2.78 7.29 12.44"]}, "run_times": ["rev-vdW-DF2 relaxation of a molecule in VASP, with the learned potential PET-MAD-S choosing the steps, 4 runs (25 atoms): 534 to 1,368 s each on 32 vCPUs (AMD EPYC, Intel Xeon).", "single points of a molecule in VASP, in rev-vdW-DF2, optB88-vdW, BEEF-vdW (25 atoms): 725 s on 32 vCPUs (AMD EPYC).", "single points of a molecule in VASP, in r²SCAN+rVV10 (25 atoms): 370 s on 32 vCPUs (AMD EPYC).", "search over packings with the learned potential PET-MAD-S and D3, 20 runs (89 to 155 atoms): 628 to 2,202 s each on 32 vCPUs (AMD EPYC, Intel Xeon).", "rev-vdW-DF2 relaxation in VASP, with the learned potential PET-MAD-S choosing the steps, 17 runs (63 to 155 atoms): 506 to 5,476 s each on 32 vCPUs (AMD EPYC, Intel Xeon).", "single points in VASP, in rev-vdW-DF2, optB88-vdW, BEEF-vdW, 5 runs (63 to 155 atoms): 386 to 1,747 s each on 32 vCPUs (AMD EPYC, Intel Xeon).", "single points in VASP, in r²SCAN+rVV10, 6 runs (42 to 155 atoms): 909 to 5,851 s each on 32 vCPUs (AMD EPYC).", "single points in VASP, in rev-vdW-DF2, with spin, 3 runs (67 to 155 atoms): 312 to 1,633 s each on 32 vCPUs (AMD EPYC, Intel Xeon).", "search over packings with the learned potential PET-MAD-S and D3, 10 runs (55 to 67 atoms): 195 to 506 s each on 16 vCPUs (AMD EPYC, Intel Xeon).", "rev-vdW-DF2 relaxation in VASP, with the learned potential PET-MAD-S choosing the steps, 3 runs (42 atoms): 548 to 993 s each on 16 vCPUs (AMD EPYC, Intel Xeon).", "single points in VASP, in rev-vdW-DF2, optB88-vdW, BEEF-vdW (42 atoms): 627 s on 16 vCPUs (AMD EPYC)."]}